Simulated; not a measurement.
{"formula": "ZnTc2O8", "space_group": "P-3m1", "property": "Bader charges", "method": {"name": "r²SCAN+rVV10, with Bader's analysis of the density", "program": "our DFT code", "known_error": "In our tests on over 100 crystals, our DFT code's and VASP's mean charges of an element differed by 0.01 e in the median, and by about 0.3 e at most, in perchlorates, where our DFT code's match a calculation with all the electrons."}, "notes": ["Sites are numbered by element in the order of the structure's list, and are given only where an element's atoms differ by 0.05 e or more.", "A Bader charge is not an oxidation state: in a salt it's usually smaller, and in an alloy it also counts how the atoms share the space.", "Our own script averages the atoms' charges, and gives any maximum of the density on a bond between two like atoms of a non-metal or metalloid to those atoms.", "The remaining notes are on the crystal's structure and ground state.", "The gap in r²SCAN+rVV10 is typically 20 to 30% too narrow, by our tests."], "values": {"mean_charges_e": {"Zn": 1.54, "Tc": 2.65, "O": -0.85}, "charges_of_unlike_sites_e": {"O1": -0.77, "O2": -0.88}, "mean_basin_volumes_Å3": {"Zn": 8.3, "Tc": 10.9, "O": 16.8}}, "structure": {"cell": {"a": 5.686, "c": 5.953}, "sites": [["Zn", "1a", 0, 0, 0], ["Tc", "2d", "1/3", "2/3", 0.2924], ["O", "2d", "1/3", "2/3", 0.5764], ["O", "6i", 0.1686, 0.8314, 0.198]], "relaxed_in": "r²SCAN+rVV10", "starting_structure": "a guess, made by putting other elements into another crystal's structure, and relaxing or resizing it with learned potentials"}, "ground_state": {"method": "r²SCAN+rVV10", "program": "our DFT code", "energy_above_hull_meV_per_atom": 0, "magnetic_order": "none"}, "run_times": {"this_property": ["Our DFT code, r²SCAN+rVV10 single point with Bader charges (11 atoms, 336 k-points): 25 s on 4 vCPUs (Intel Xeon)."]}}